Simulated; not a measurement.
{"formula": "Ra2MnAs2", "space_group": "Ibam", "property": "effective masses", "method": {"name": "r²SCAN+rVV10 without spin–orbit coupling or phonons, as the bare bands' conductivity masses, averaged over each edge's carriers at 300 K", "program": "The DFT code and BoltzTraP2 26.3.1", "known_error": "We have no test on magnets, whose masses depend strongly on the functional."}, "notes": ["A carrier's mass is the harmonic mean over directions.", "The distance to the next band is the least at one k-point, among the states within 0.1 eV of the edge.", "The moments are held in their order, which a real crystal may have lost at 300 K. Another order, even of nearly the same energy, can halve or double a heavy mass.", "The remaining notes are on the crystal's structure and ground state.", "Nearly all the compounds of Ra from which the hull is built are copies of like elements' compounds, so a missing competing phase is likelier than usual.", "Without a U, the gap in r²SCAN+rVV10 of a compound with moments on an open d shell can be several times too narrow.", "r²SCAN+rVV10 can choose the wrong magnetic order, or give one to a crystal that really has none."], "structure": {"cell": {"a": 7.156, "b": 13.82, "c": 6.587}, "sites": [["Ra", "8j", 0.1839, 0.3574, 0], ["Mn", "4a", 0, 0, 0.25], ["As", "8j", 0.1972, 0.1045, 0]], "relaxed_in": "r²SCAN+rVV10", "starting_structure": "a guess, made by putting other elements into another crystal's structure, with its cell estimated from like compounds, by learned potentials and a fit to DFT's volumes"}, "values": {"electron_mass_mₑ": 0.46, "electron_masses_by_direction_mₑ": {"along c": 0.26, "along b": 0.78, "along a": 0.79}, "electron_density_of_states_mass_mₑ": 0.52, "effective_density_of_conduction_states_at_300_K_per_cm3": 9.5e+18, "distance_to_the_next_conduction_band_of_its_spin_eV": 0.16, "hole_mass_mₑ": 1.0, "hole_masses_by_direction_mₑ": {"along c": 0.64, "along a": 1.1, "along b": 2.1}, "hole_density_of_states_mass_mₑ": 1.6, "effective_density_of_valence_states_at_300_K_per_cm3": 5.2e+19, "distance_to_the_next_valence_band_of_its_spin_eV": 0.01}, "ground_state": {"method": "r²SCAN+rVV10", "program": "dft", "energy_above_hull_meV_per_atom": 0, "magnetic_order": "antiferromagnetic"}, "notes_on_the_results": {"notes": ["The magnetic cell is twice as large as the crystal's primitive cell. That folds the bands, so the next band can be the same one, brought from another wavevector."]}, "run_times": {"this_property": ["r²SCAN+rVV10 single point with band energies, 6 runs (20 atoms, 64 k-points, spin-polarised): from 2.1 min (bands at 32 k-points) to 12 min (bands at 320 k-points) on 16 vCPUs (Intel Xeon), summing to 46 min.", "BoltzTraP2, band interpolation and Boltzmann transport (20 atoms, 20 bands, 663 irreducible k-points): 21 s on 4 vCPUs (Intel Xeon).", "Together these used 12 vCPU-hours."]}}